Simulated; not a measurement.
{"series": "Ordered monolayers: R = 11-hydroxyundecyl; bare Ag(111); 5.56 molecules per nm²", "what_changes": "the head", "about": "These values are gathered from the members' own records, and the series may have further members that aren't given here. A pair of members is compared in the methods that have both. The methods disagree on it if two put it in opposite orders, each by more than any stated margin, and it's otherwise too close to tell if one is within that margin. Signs are counted likewise. A percentage is null where the mean size is within the margin. Agreement between methods doesn't show that they're right.", "quantities": [{"quantity": "the energy of the equation, per molecule, in eV", "methods_and_checks": ["Plane-wave PAW DFT in VASP 6.6.1, at 0 K with no vibrations. rev-vdW-DF2 relaxed the structures, and r²SCAN+rVV10, optB88-vdW and BEEF-vdW are single points on those. These calculations missed our marks against measured monolayers, as their changes of work function are off by 69 to 87%, mostly too negative, and their energies are unchecked. A second, harder search of 55 random layers found a packing over 0.1 eV lower for 3 of them, by up to 0.3 eV (16%). It moved their changes of work function, which depend strongly on the packing, by about 0.14 eV (12%) on average, and by up to 1.6 eV."], "members": [{"member": "R–COOH → RCOO* + ½ H₂", "rev-vdW-DF2": -1.27, "r²SCAN+rVV10": -1.54, "optB88-vdW": -1.81, "BEEF-vdW": -0.63}, {"member": "R–SH → RS* + ½ H₂", "rev-vdW-DF2": -1.65, "r²SCAN+rVV10": -1.8, "optB88-vdW": -2.04, "BEEF-vdW": -1.0}], "agreement": {"margin": 0.1, "all methods": {"on_each_member's_sign": {"agree": 2, "disagree": 0}, "on_each_pair's_order": {"agree": 1, "disagree": 0}}, "r²SCAN+rVV10 against rev-vdW-DF2": {"on_each_member's_sign": {"agree": 2, "disagree": 0}, "on_each_pair's_order": {"agree": 1, "disagree": 0}, "mean_difference": -0.21, "mean_absolute_difference_as_percent_of_the_mean_size": 14.4, "mean_absolute_difference_in_changes_between_members_as_percent_of_their_mean_size": 31.6}, "optB88-vdW against rev-vdW-DF2": {"on_each_member's_sign": {"agree": 2, "disagree": 0}, "on_each_pair's_order": {"agree": 1, "disagree": 0}, "mean_difference": -0.465, "mean_absolute_difference_as_percent_of_the_mean_size": 31.8, "mean_absolute_difference_in_changes_between_members_as_percent_of_their_mean_size": 39.5}, "BEEF-vdW against rev-vdW-DF2": {"on_each_member's_sign": {"agree": 2, "disagree": 0}, "on_each_pair's_order": {"agree": 1, "disagree": 0}, "mean_difference": 0.645, "mean_absolute_difference_as_percent_of_the_mean_size": 44.2, "mean_absolute_difference_in_changes_between_members_as_percent_of_their_mean_size": 2.6}}}, {"quantity": "the change of work function, in eV", "methods_and_checks": ["Plane-wave PAW DFT in VASP 6.6.1, at 0 K with no vibrations. rev-vdW-DF2 relaxed the structures, and r²SCAN+rVV10, optB88-vdW and BEEF-vdW are single points on those. These calculations missed our marks against measured monolayers, as their changes of work function are off by 69 to 87%, mostly too negative, and their energies are unchecked. A second, harder search of 55 random layers found a packing over 0.1 eV lower for 3 of them, by up to 0.3 eV (16%). It moved their changes of work function, which depend strongly on the packing, by about 0.14 eV (12%) on average, and by up to 1.6 eV."], "members": [{"member": "R–COOH → RCOO* + ½ H₂", "rev-vdW-DF2": 0.38, "r²SCAN+rVV10": 0.49, "optB88-vdW": 0.44, "BEEF-vdW": 0.66}, {"member": "R–SH → RS* + ½ H₂", "rev-vdW-DF2": 0.4, "r²SCAN+rVV10": 0.48, "optB88-vdW": 0.45, "BEEF-vdW": 0.64}], "agreement": {"margin": 0.3, "all methods": {"on_each_member's_sign": {"agree": 2, "disagree": 0}, "on_each_pair's_order": {"agree": 0, "disagree": 0, "too_close_to_tell": 1}}, "r²SCAN+rVV10 against rev-vdW-DF2": {"on_each_member's_sign": {"agree": 2, "disagree": 0}, "on_each_pair's_order": {"agree": 0, "disagree": 0, "too_close_to_tell": 1}, "mean_difference": 0.095, "mean_absolute_difference_as_percent_of_the_mean_size": 24.4, "mean_absolute_difference_in_changes_between_members_as_percent_of_their_mean_size": null}, "optB88-vdW against rev-vdW-DF2": {"on_each_member's_sign": {"agree": 2, "disagree": 0}, "on_each_pair's_order": {"agree": 0, "disagree": 0, "too_close_to_tell": 1}, "mean_difference": 0.055, "mean_absolute_difference_as_percent_of_the_mean_size": 14.1, "mean_absolute_difference_in_changes_between_members_as_percent_of_their_mean_size": null}, "BEEF-vdW against rev-vdW-DF2": {"on_each_member's_sign": {"agree": 2, "disagree": 0}, "on_each_pair's_order": {"agree": 0, "disagree": 0, "too_close_to_tell": 1}, "mean_difference": 0.26, "mean_absolute_difference_as_percent_of_the_mean_size": 66.7, "mean_absolute_difference_in_changes_between_members_as_percent_of_their_mean_size": null}}}]}